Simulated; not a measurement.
{"film": "amorphous In–Sn–Zn oxide (In:Sn:Zn = 3:1:2)", "defect": "an oxygen vacancy", "series": "Oxygen vacancies in amorphous In–Sn–Zn oxide (In:Sn:Zn = 3:1:2), from site to site", "method": "Plane-wave PAW DFT in our DFT code, at the one k-point (¼, ¼, ¼) and at the film's own fixed lattice. r²SCAN found the structures, with the middle of a smooth cutoff at 330 eV in the searches and then at 540 eV. HSE06, DD-PBE0 and HISS are single points at those structures, at 510 eV. DD-PBE0 has 1/ε∞ = 0.251 of exact exchange, by the film's calculated ε∞, and HISS is a double range-separated hybrid. An even number of electrons was relaxed without spin, and then tested for a lower magnetic state in r²SCAN, but in the hybrids only at saddles with a narrow gap. \"HSE06, relaxed\" is no single point, but has each structure converged again in HSE06. At each charge DFT relaxed starting structures about the site, and for a full shell that stayed there a learned potential proposed more. The lowest form at the site was taken, which needn't be the lowest in the cell. Where hops were searched, it then settled, step by step, into any lower minimum that it reaches with its electrons kept, either over less than 0.2 eV or, if that minimum is no hop away, by a way no higher than its lowest hop. Values are for the settled form unless they say otherwise. A vacancy lies at that O site of the perfect film which is left over when all O are matched to those by the least movement, so it can move while trapped electrons stay on some of the same metals. An ionised one often settles at another site, and its main level then includes that move. Annealing, which wasn't done, would let an ionised one find lower sites and the glass close up further about it, and so raise its levels. Where no other start held two electrons, some moved metals or an O by 1 to 3 Å to make room for them, and how fast such a form arises is unknown. A hop moves an O or H by over 1.5 Å to another site, or changes what an H is bonded to. It keeps any trapped electrons at every minimum and saddle on its way, and in r²SCAN has a barrier back of at least 0.15 eV. Its barrier is r²SCAN's highest saddle over the start, with no zero-point energy or correction for images. Where it has several, those within 0.1 eV of that one were tested too, and some lower ones, as where its prefactor is large. Its rate adds the waiting time over any of them that lengthens the wait by a quarter or more in some method. An untested one may still be the slowest. A rate is along that one way, and counts no time in any minimum but the start. A hop's end may fall further. A single hop may be undone, so these aren't the activation energies of diffusion. Climbing-image nudged elastic bands (NEBs) ran towards the likeliest neighbouring minima. A saddle was sought at each hump, and any that converged was relaxed down both sides, until saddles, or NEBs with no hump, joined the two ends, or a few rounds had run. The lowest hops found are given, with each sort of end in turn. Rates are from harmonic transition-state theory with quantum modes and no thermal expansion, times Skodje and Truhlar's tunnelling factor for a parabolic barrier. A prefactor is one saddle's rate divided by exp(−barrier/kT), so it includes the zero-point energy, which the barrier leaves out. Every method's rate has r²SCAN's prefactor, in which any other mode within 15 cm⁻¹ of zero counts as 15. The modes are the whole cell's, at the lower cutoff. Structures and charges are r²SCAN's. A metal counts as bonded to O and to H within 2.65 and 2.45 Å for In, 2.6 and 2.35 Å for Sn and 2.5 and 2.25 Å for Zn. A bond to O is broken or made if it passes that by 0.15 Å on both sides. Coordinates are in Å from the O, the vacant site, the H or the middle of two H.", "film's_making": "The film is modelled by 6 cubic and periodic cells of 145 atoms, with no surface and no hydrogen of their own. They're fully oxidised (In at +3, Sn at +4, Zn at +2), so no cation dopes them, and they have no carriers. A learned potential cooled each from a melt, at 30 K/ps from 1,900 to 700 K, at no pressure. Its cations began mixed at random, and cells so small can't show whether they would separate. r²SCAN relaxed the cells to zero pressure, though a cube keeps a shear stress, mostly of 1 to 2 GPa, and aged them: it put a vacancy (neutral, and +2) or a proton at each O, or a hydride beside each metal atom, relaxed, undid that and relaxed again, and kept forms that were over 0.04 eV lower with no O–O or metal–metal bond. A wider search can still find lower ones. A sputtered or ALD film isn't made so, and its structure may differ.", "known_errors": "A random sample of defects was repeated, across some tens of amorphous oxides of In or Sn with various other cations. At the same structures, 55 r²SCAN barriers differed in VASP by 0.04 eV (root mean square; 5% of their mean). Against the RPA at the same structures, 227 barriers differed by 14% of their mean in r²SCAN, 8% in HSE06, 7% in DD-PBE0 and 18% in HISS (root mean squares). On average r²SCAN's were 7% lower, and HISS's 7% higher. The following tests are of the same methods in amorphous In–Ga–Zn oxides, and not in this film. At 34 sites r²SCAN's search was repeated with twice the effort and another seed. Of their 50 lowest barriers, 37 stayed within 0.05 eV. The rest moved by a median of 24%, and three several-fold, mostly as the defect began in another form. At the full cutoff and with opposite finite differences, 12 hops' r²SCAN prefactors moved by 0.08 of a decade (root mean square; 20%), but the harmonic approximation itself wasn't tested. Converged again in cells eight times as large, in r²SCAN at the lower cutoff, 61 barriers moved by 0.10 eV (root mean square; 12% of their mean), and most where the defect rearranges the film widely. Nine more had saddles whose filled level lay over r²SCAN's conduction edge or within 0.3 eV of it, and at least four of those ionised. Even with their electrons kept at the defect, the nine fell by 25% on average (17% in HSE06 at those structures), and two by over 75%. ", "lab_check": "Nothing that this method gives for defects in this film has been checked against measurements. Against six measured amorphous oxides with Sn or Mg, HSE06's gaps were on average 31% too narrow, and HISS's and DD-PBE0's 12 and 15% off (root mean squares). What follows is of the same method in oxides of In, Ga and Zn alone. We found no measured barrier or rate that is known to be this defect's, so these values are unchecked. Models of films' anneals and transistors' drift that were built on like calculations have missed their tests against measurements.", "cell": {"atoms": "In30 Sn10 Zn20 O85", "side_Å": 12.29, "film's_density_g/cm³": 6.55}, "site": "cell 2, site 82 (In2Zn), an O that was chosen at random, apart from its cell's others", "charges": [{"charge": "+2", "start": {"vacant_O_site_in_the_perfect_film": {"its_metals_(and_how_many_O_each_has)": "Zn at 1.95 Å (4 O), In at 2.05 Å (5 O), In at 2.16 Å (6 O)", "Bader_charge_e": -1.26, "electron's_potential_energy_over_the_mean_at_O_eV": 0.16}}, "search": "14 relaxations at neighbouring places, 34 NEBs and 38 saddles", "hops": [{"hop": "the vacancy moves", "saddles_on_the_way": 5, "at_the_highest": "a rearrangement on the way", "film's_change": {"furthest_move": "Zn by 1.74 Å", "move_over_0.5_Å": "2 Zn, 10 O and 1 In", "bonds_broken": "7 In–O and 4 Zn–O", "bonds_made": "1 In–O, 1 Sn–O and 5 Zn–O"}, "saddle": {"its_unstable_mode_moves_most": "O", "moving_O's_metals": "In at 2.01 Å (5 O), In at 2.06 Å (6 O)", "atoms_within_3.5_Å_of_the_moving_O_xyz": "O 0.00 0.00 0.00; In 1.43 -1.11 -0.87; In 0.25 1.74 1.08; O -1.75 2.24 0.40; Zn -0.76 -2.37 1.42; O -0.22 -1.79 -2.30; In 0.65 1.83 -2.42; O 1.36 2.84 -0.62; O 2.00 0.12 -2.59; O 2.52 1.42 1.55; O -2.42 -1.48 1.70; O -0.87 1.27 2.94; O 3.32 -0.97 0.15", "imaginary_wavenumber_cm⁻¹": 130}, "end": {"metals_about_the_emptied_site": "In3"}, "end_over_the_start_eV": {"r²SCAN": 0.45, "HSE06": 0.39, "DD-PBE0": 0.39, "HISS": 0.44, "HSE06, relaxed": 0.37}, "barrier_eV": {"r²SCAN": 0.69, "HSE06": 0.67, "DD-PBE0": 0.67, "HISS": 0.77, "HSE06, relaxed": 0.64}, "barrier's_range_across_methods": {"eV": 0.12, "percent_of_their_mean": 18}, "zero-point_change_eV": -0.05, "rates": {"100 °C": {"prefactor_THz": 1100.0, "log10_of_the_rate_per_second": {"r²SCAN": 5.8, "HSE06": 6.0, "DD-PBE0": 5.9, "HISS": 4.7, "HSE06, relaxed": 6.3}, "range_in_decades": 1.7}, "250 °C": {"prefactor_THz": 990.0, "log10_of_the_rate_per_second": {"r²SCAN": 8.4, "HSE06": 8.6, "DD-PBE0": 8.5, "HISS": 7.6, "HSE06, relaxed": 8.8}, "range_in_decades": 1.2}, "400 °C": {"prefactor_THz": 950.0, "log10_of_the_rate_per_second": {"r²SCAN": 9.8, "HSE06": 10.0, "DD-PBE0": 9.9, "HISS": 9.2, "HSE06, relaxed": 10.2}, "range_in_decades": 0.9}}}, {"hop": "the vacancy moves", "saddles_on_the_way": 5, "film's_change": {"furthest_move": "O by 1.92 Å", "move_over_0.5_Å": "7 O and 3 Zn", "bonds_broken": "6 In–O, 1 Sn–O and 4 Zn–O", "bonds_made": "4 In–O, 1 Sn–O and 4 Zn–O"}, "saddle": {"its_unstable_mode_moves_most": "O", "moving_O's_metals": "Zn at 2.01 Å (4 O), In at 2.06 Å (5 O), In at 2.21 Å (6 O)", "atoms_within_3.5_Å_of_the_moving_O_xyz": "O 0.00 0.00 0.00; Zn -0.60 -1.92 -0.10; In 0.21 1.81 -0.96; In 0.24 0.22 2.19; O -0.95 -1.60 2.14; O -2.47 -1.46 -0.02; O 2.52 1.52 -0.35; In -2.79 0.76 0.68; O 2.28 -0.44 1.98; O -1.93 2.23 -0.79; O -1.58 1.30 2.43; O 0.88 -3.04 0.59; O 0.41 3.25 0.57; O -1.11 0.76 -3.13; In 3.41 -0.27 0.28; In 1.48 -1.20 -2.90", "imaginary_wavenumber_cm⁻¹": 45}, "end": {"metals_about_the_emptied_site": "InSnZn"}, "end_over_the_start_eV": {"r²SCAN": -0.22, "HSE06": -0.25, "DD-PBE0": -0.25, "HISS": -0.19, "HSE06, relaxed": -0.26}, "barrier_eV": {"r²SCAN": 0.69, "HSE06": 0.72, "DD-PBE0": 0.72, "HISS": 0.86, "HSE06, relaxed": 0.7}, "barrier's_range_across_methods": {"eV": 0.17, "percent_of_their_mean": 23}, "zero-point_change_eV": -0.07, "other_saddles_that_slow_it": [{"over_r²SCAN's_highest_eV": {"r²SCAN": -0.18, "HSE06": -0.13, "DD-PBE0": -0.13, "HISS": -0.11}, "imaginary_wavenumber_cm⁻¹": 40, "zero-point_change_eV": -0.07, "prefactor_THz": {"100 °C": 280.0, "250 °C": 220.0, "400 °C": 200.0}}], "rates": {"100 °C": {"prefactor_THz": 700.0, "log10_of_the_rate_per_second": {"r²SCAN": 5.5, "HSE06": 5.1, "DD-PBE0": 5.1, "HISS": 3.2, "HSE06, relaxed": 5.4}, "range_in_decades": 2.3}, "250 °C": {"prefactor_THz": 590.0, "log10_of_the_rate_per_second": {"r²SCAN": 8.1, "HSE06": 7.8, "DD-PBE0": 7.8, "HISS": 6.4, "HSE06, relaxed": 8.0}, "range_in_decades": 1.7}, "400 °C": {"prefactor_THz": 550.0, "log10_of_the_rate_per_second": {"r²SCAN": 9.5, "HSE06": 9.3, "DD-PBE0": 9.2, "HISS": 8.2, "HSE06, relaxed": 9.4}, "range_in_decades": 1.4}}, "notes": ["Its rates count the other saddle given too, while the barrier and the prefactor beside them are those of r²SCAN's highest alone. A height over it is from single points at both saddles, as the search left them, with spin tested only at a narrow gap. Relaxed HSE06 takes HSE06's."]}, {"hop": "the vacancy moves", "saddles_on_the_way": 5, "film's_change": {"furthest_move": "O by 1.83 Å", "move_over_0.5_Å": "8 O, 2 Zn, 2 In and 1 Sn", "bonds_broken": "5 In–O, 1 Sn–O and 5 Zn–O", "bonds_made": "4 In–O, 1 Sn–O and 5 Zn–O"}, "saddle": {"its_unstable_mode_moves_most": "O", "moving_O's_metals": "In at 1.99 Å (5 O), In at 2.04 Å (5 O)", "atoms_within_3.5_Å_of_the_moving_O_xyz": "O 0.00 0.00 0.00; In -0.28 -0.11 -1.96; In 1.21 0.91 1.38; Zn -2.58 -0.51 1.09; O -1.35 -1.87 1.74; O 0.40 2.76 0.80; O -0.27 -2.23 -1.87; In 2.31 -1.68 -0.71; Zn -0.88 -2.85 0.04; O 1.87 -0.35 -2.32; O 2.46 -0.84 1.58; O 1.15 -2.92 0.52; O 0.17 0.81 3.15; O -2.53 1.51 1.47", "imaginary_wavenumber_cm⁻¹": 126}, "end": {"metals_about_the_emptied_site": "In3Zn"}, "end_over_the_start_eV": {"r²SCAN": 0.45, "HSE06": 0.34, "DD-PBE0": 0.34, "HISS": 0.36}, "barrier_eV": {"r²SCAN": 0.88, "HSE06": 0.83, "DD-PBE0": 0.83, "HISS": 0.92, "HSE06, relaxed": 0.82}, "barrier's_range_across_methods": {"eV": 0.1, "percent_of_their_mean": 12}, "zero-point_change_eV": -0.05, "rates": {"100 °C": {"prefactor_THz": 370.0, "log10_of_the_rate_per_second": {"r²SCAN": 2.7, "HSE06": 3.3, "DD-PBE0": 3.3, "HISS": 2.1, "HSE06, relaxed": 3.5}, "range_in_decades": 1.3}, "250 °C": {"prefactor_THz": 340.0, "log10_of_the_rate_per_second": {"r²SCAN": 6.1, "HSE06": 6.5, "DD-PBE0": 6.5, "HISS": 5.6, "HSE06, relaxed": 6.6}, "range_in_decades": 1.0}, "400 °C": {"prefactor_THz": 320.0, "log10_of_the_rate_per_second": {"r²SCAN": 7.9, "HSE06": 8.3, "DD-PBE0": 8.3, "HISS": 7.6, "HSE06, relaxed": 8.4}, "range_in_decades": 0.7}}, "notes": ["At the end, relaxing in HSE06 led to another structure, with a move of 1.2 Å, so that has no value."]}]}, {"charge": "0", "start": {"vacant_O_site_in_the_perfect_film": {"its_metals_(and_how_many_O_each_has)": "Zn at 1.95 Å (4 O), In at 2.05 Å (5 O), In at 2.16 Å (6 O)", "Bader_charge_e": -1.26, "electron's_potential_energy_over_the_mean_at_O_eV": 0.16}, "trapped_electrons": {"of_the_highest_filled_level": "In with 4 O has 25% (and gains 0.76 e), Zn with 3 O has 9% (and gains 0.18 e)", "closest_of_those_metals": "In–Zn at 2.88 Å, against 3.20 in the perfect film"}}, "search": "15 relaxations at neighbouring places, 22 NEBs and 24 saddles", "ionising": "It can give electrons to the conduction band. In r²SCAN the lowest such way found has its top 0.37 eV over the start. That is only an upper bound, and has no rate, since the band lies well over its true edge at this k-point. That way is lower than any hop that was found at this charge, so in r²SCAN it would probably ionise first.", "hops": [{"hop": "the vacancy moves", "saddles_on_the_way": 2, "film's_change": {"furthest_move": "O by 1.97 Å", "move_over_0.5_Å": "3 O and 1 Sn", "bonds_broken": "2 Sn–O and 1 Zn–O", "bonds_made": "3 In–O"}, "saddle": {"its_unstable_mode_moves_most": "O", "moving_O's_metals": "Zn at 1.87 Å (4 O), Zn at 2.06 Å (5 O), Sn at 2.31 Å (5 O), In at 2.56 Å (5 O)", "atoms_within_3.5_Å_of_the_moving_O_xyz": "O 0.00 0.00 0.00; Zn -1.61 0.94 0.02; Zn 0.27 -1.80 -0.96; Sn -0.53 -0.98 2.02; In 0.37 1.05 -2.30; O -1.68 -1.54 -1.77; O 2.30 -1.82 -0.36; O -1.73 0.57 2.38; O 2.32 1.33 -1.45; O 0.89 -0.97 -2.75; In 2.43 1.94 0.57; O -1.59 2.78 0.77; O 1.29 2.06 2.27; O 1.33 -0.60 3.04; O -2.66 -1.81 1.31", "imaginary_wavenumber_cm⁻¹": 268}, "end": {"trapped_electrons": {"of_the_highest_filled_level": "Sn with 4 O has 28% (and gains 1.03 e), Zn with 4 O has 6% (and gains 0.08 e)", "closest_of_those_metals": "Sn–Zn at 3.12 Å, against 3.90 in the perfect film"}, "metals_about_the_emptied_site": "InSnZn"}, "end_over_the_start_eV": {"r²SCAN": 0.17, "HSE06": 0.15, "DD-PBE0": 0.13, "HISS": 0.02, "HSE06, relaxed": 0.1}, "barrier_eV": {"r²SCAN": 0.87, "HSE06": 1.11, "DD-PBE0": 1.16, "HISS": 1.46, "HSE06, relaxed": 1.11}, "barrier's_range_across_methods": {"eV": 0.6, "percent_of_their_mean": 52}, "zero-point_change_eV": -0.05, "rates": {"100 °C": {"prefactor_THz": 230.0, "log10_of_the_rate_per_second": {"DD-PBE0": -1.3, "HISS": -5.4}, "range_in_decades": 4.1}, "250 °C": {"prefactor_THz": 190.0, "log10_of_the_rate_per_second": {"DD-PBE0": 3.1, "HISS": 0.2}, "range_in_decades": 2.9}, "400 °C": {"prefactor_THz": 180.0, "log10_of_the_rate_per_second": {"DD-PBE0": 5.6, "HISS": 3.3}, "range_in_decades": 2.3}}, "notes": ["At the saddle, in r²SCAN, HSE06 and relaxed HSE06, the highest filled level lies over the conduction edge or within 0.3 eV of it, so in a larger cell the band may take its electrons.", "At the saddle, in HISS, two electrons are unpaired, though the structure was found without spin."]}], "notes": ["The search went on past any minimum in which its electrons stayed on the same two metals, or in the same lone pair of a Sn, Sb or Ge, and counted that as its own site.", "At the start, in r²SCAN, the highest filled level lies over the conduction edge or within 0.3 eV of it, so in a larger cell the band may take its electrons."]}], "note_on_the_runs": "A run of rough relaxations has up to four, with the time of all and the steps of the longest.", "run_times": ["rough r²SCAN relaxations of a search, in our DFT code, 8 runs (144 atoms): 274 to 648 s each on 4 vCPUs (AMD EPYC, Intel Xeon).", "rough r²SCAN bands, with their saddles and descents, in our DFT code, 56 runs (144 atoms): 170 to 3,400 s each on 4 vCPUs (AMD EPYC, Intel Xeon).", "r²SCAN saddle search and single point, in our DFT code, 5 runs (144 atoms): 153 to 519 s each on 8 vCPUs (AMD EPYC, Intel Xeon).", "single points in HSE06, DD-PBE0, HISS, with the search for lower states, in our DFT code, 8 runs (144 atoms): 36 to 159 s each on one H100.", "HSE06 saddle search and single point, in our DFT code, 4 runs (144 atoms): 27 to 31 s each on one H100.", "r²SCAN relaxation and single point, in our DFT code, 4 runs (144 atoms): 179 to 701 s each on 8 vCPUs (AMD EPYC, Intel Xeon).", "HSE06 relaxation and single point, in our DFT code, 4 runs (144 atoms): 22 to 27 s each on one H100.", "the whole cell's rough r²SCAN force constants, by finite differences, in our DFT code, 8 runs (144 atoms): 132 to 211 s each on one H100.", "single points in r²SCAN, HSE06, DD-PBE0, HISS, with the search for lower states, in our DFT code, 4 runs (144 atoms): 37 to 58 s each on one H100."]}